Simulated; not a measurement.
{"formula": "Al(OH)2At·2H2O", "space_group": "C2/c", "property": "orbital make-up of the electronic states", "method": {"name": "r²SCAN+rVV10, with Löwdin's projections of the states", "program": "our DFT code", "known_error": "In our tests on 61 crystals, our DFT code and VASP agreed within 0.05 eV on a centre and 1 point on a share nine times in ten, but another choice of orbitals often changes a share by 10 to 60% of itself, and typically moves a centre by 0.1 eV, or by 0.3 for an early metal's d and 0.7 for a metal's p."}, "notes": ["Our DFT code projects the states on free atoms' orbitals, made orthogonal by Löwdin's method, and our own script averages over energy, so counts and shares are approximate.", "A shell's centre is the mean energy of the middle 80% of its filled states, over all its element's atoms, and its marks are the means around their 10% and 90% points. Its count includes its share of the bonds, so a formally empty shell has one too.", "What a shell has below the lowest energy that is counted, as in the 2s bands of N, O and F, is left out, so its count can be short.", "Energies are from the valence-band top, and states are counted down to −12 eV. A shell may have gaps between its marks, so its centre is a mean and needn't be a level. Weight in a distant band can pull a mark far out, and the centre too.", "The shares of the highest filled and the lowest empty state are means over any states that are degenerate with them. Those within 0.3 eV can differ, since a flatter band nearby can outweigh that state.", "These states are calculated without spin–orbit coupling, which would split At 6p.", "The remaining notes are on the crystal's structure and ground state.", "Nearly all the compounds of At from which the hull is built are copies of like elements' compounds, so a missing competing phase is likelier than usual.", "Spin–orbit coupling, left out unless a result names it, is strong in At. In our r²SCAN tests it raised four astatides' formation energies by 0.2 eV per At atom, lowered KAtF₄'s by as much, and narrowed the astatides' gaps by up to 0.9 eV.", "The gap in r²SCAN+rVV10 is typically 20 to 30% too narrow, by our tests.", "With spin–orbit coupling a gap in r²SCAN+rVV10 is usually too narrow, so it needn't be nearer the real one than the gap without."], "caution": "Some of these results are doubtful; see the notes after them.", "values": {"filled_shells": {"Al 3p": {"electrons_per_atom": 0.7, "centre_eV": -5.34, "lower_mark_eV": -8.3, "upper_mark_eV": -2.7}, "O 2p": {"electrons_per_atom": 5.1, "centre_eV": -4.83, "lower_mark_eV": -8.7, "upper_mark_eV": -1.8}, "H 1s": {"electrons_per_atom": 0.4, "centre_eV": -7.64, "lower_mark_eV": -9.1, "upper_mark_eV": -3.5}, "At 6p": {"electrons_per_atom": 5.5, "centre_eV": -0.48, "lower_mark_eV": -0.9, "upper_mark_eV": -0.1}}, "shares_within_0.3_eV_of_the_valence_band_top_percent": {"At 6p": 92, "O 2p": 4, "H 1s": 3, "the rest": 1}, "shares_within_0.3_eV_of_the_conduction_band_bottom_percent": {"H 1s": 52, "O 2p": 3, "Al 3p": 2, "At 6p": 2, "the rest": 41}, "shares_of_the_highest_filled_state_percent": {"At 6p": 94, "O 2p": 4, "H 1s": 2}, "shares_of_the_lowest_empty_state_percent": {"H 1s": 55, "O 2p": 2, "At 6p": 1, "the rest": 42}}, "structure": {"cell": {"a": 9.721, "b": 13.589, "c": 5.179, "beta": 121.34}, "sites": [["Al", "4e", 0, 0.0484, 0.25], ["O", "8f", 0.119, 0.0392, 0.6668], ["O", "8f", 0.1364, 0.1588, 0.2749], ["H", "8f", 0.0894, 0.2109, 0.1211], ["H", "8f", 0.2182, 0.0719, 0.8081], ["H", "8f", 0.2412, 0.1443, 0.3007], ["At", "4e", 0, 0.6439, 0.25]], "relaxed_in": "r²SCAN+rVV10", "starting_structure": "a guess, made by putting other elements into another crystal's structure, with its cell estimated from like compounds, by learned potentials and a fit to DFT's volumes"}, "ground_state": {"method": "r²SCAN+rVV10", "program": "our DFT code", "energy_above_hull_meV_per_atom": 0, "magnetic_order": "none"}, "notes_on_the_results": {"notes": ["The rest of the states lies in shells that aren't named, such as most elements' outer s, or in no orbital, as between the atoms. At the conduction-band bottom it is so large that the named shells are a poor description."]}, "run_times": {"this_property": ["Our DFT code, r²SCAN+rVV10 single point with density of states (24 atoms, 5×5×5 k-mesh, 12×12×12 k-mesh for the density of states): 81 s on 16 vCPUs (Intel Xeon)."]}}